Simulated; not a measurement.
{"material": "P4mm PbTiO₃(100) on Pnma GeS(100)", "family": "junctions of semiconductors and insulators", "design": {"substrate": "GeS", "film": "PbTiO3", "fit": 1}, "method": "One abrupt interface between two stoichiometric slabs in vacuum, at 0 K, with the film strained to the substrate. Indices are on the axes of each space group's standard setting. Each crystal was relaxed beforehand in r²SCAN+rVV10 in VASP. The learned potential PET-MAD ranked its faces and endings, and with D3 chose the arrangement, and but for magnetic metals and some other magnets set the film's thinning and inner displacements and each slab's far face, which DFT holds as they are. r²SCAN+rVV10 in our DFT code (PAW, 480 eV, dipole correction) relaxed up to 6 Å on each side of the interface, and the same atoms of each slab alone, for up to three pairs of endings. The values are those of the pair with the highest work of separation less the cost of its two cuts, which is the potential's less what the bare slabs gain in DFT. Band edges are those of the unstrained bulk crystals in HSE06, plus any spin–orbit shift from r²SCAN in VASP, lined up by the atoms' potentials in each slab's middle, and followed to the interface along any field there.", "check_against_measurements": {"summary": "The valence offsets were compared with published measurements on 103 pairs, whatever face was measured, and the conduction offsets on 40, many of them derived from measured gaps. They were 0.91 and 0.93 eV off (root mean square). Half of the valence offsets were within 0.38 eV, but 19 missed by over 1 eV, and the worst by 3.9 eV. Sorted afterwards, those with a face that is said to be made neutral by a partly filled plane, or with a warning of a field, did no better than predicting no change, and those with a gap of over 6 eV were about 1.2 eV off. The work and the dipole are unchecked. About a fifth of the library was added after this comparison: most of its magnets, ordered alloys and semimetals, every crystal of over 24 atoms, and those with Pr, Nd or a noble gas.", "properties": {"valence offset": {"bar": "missed, with a mean error in a change of 0.92 eV, against a bar of 0.35 and 1.76 for predicting no change", "least_change_taken_as_resolved": "0.95 eV"}, "conduction offset": {"bar": "missed, with a mean error in a change of 0.70 eV, against a bar of 0.35 and 1.42 for predicting no change", "least_change_taken_as_resolved": "0.95 eV"}}}, "warnings": ["Nothing tests how far the two crystals would react in time, or whether this interface could be grown. Other faces, endings or oxygen contents can give very different values."], "substrate": {"formula": "GeS", "space_group": "Pnma", "lattice_lengths_A": [10.519, 3.602, 4.409], "face": "(100)", "cells_in_the_ending": 1, "outer_planes_before_relaxing": "GeS, GeS at 2.5 Å", "on_the_relaxed_bare_face": "each element's outermost atom lies at a depth of 0.0 Å for Ge and 0.3 Å for S", "hse06_gap_eV": 1.69, "r2scan_rvv10_gap_without_spin_orbit_coupling_eV": 1.3, "spin_orbit_coupling_included": true, "bare_ionisation_energy_eV": 5.16, "bare_electron_affinity_eV": 3.47}, "film": {"formula": "PbTiO3", "space_group": "P4mm", "lattice_lengths_A": [3.895, 3.895, 4.133], "face": "(100)", "cells_in_the_ending": 1, "outer_planes_before_relaxing": "TiO₂, PbO at 1.9 Å", "on_the_relaxed_bare_face": "each element's outermost atom lies at a depth of 0.0 Å for O, 0.3 Å for Ti and 2.0 Å for Pb", "note": "The lattice lengths are the unstrained crystal's, and the bare levels the strained film's.", "hse06_gap_eV": 2.86, "r2scan_rvv10_gap_without_spin_orbit_coupling_eV": 2.0, "spin_orbit_coupling_included": true, "bare_ionisation_energy_eV": 6.23, "bare_electron_affinity_eV": 3.37}, "fit": "4 cells of PbTiO₃(100) on 4 of GeS(100), with [001] along [021], in 63.5 Å² and 180 atoms; the film is strained by +3.1% and −4.3% in the plane and +1.2% along its normal", "values": {"valence_offset_eV": -0.99, "conduction_offset_eV": 0.17, "work_of_separation_J_per_m2": 0.47, "shortest_distance_across_A": 2.83, "interface_dipole_eV": 0.08, "alignment": "straddling (type I), with the lower conduction edge in GeS and the higher valence edge in GeS"}, "standard_errors": {}, "definitions": {"valence_offset_eV": "The film's valence edge less the substrate's.", "conduction_offset_eV": "The film's conduction edge less the substrate's.", "work_of_separation_J_per_m2": "The energy to part the interface into two relaxed slabs, with the film still strained.", "shortest_distance_across_A": "The shortest distance between an atom of the substrate and one of the film.", "interface_dipole_eV": "How far joining raises the film's levels against the substrate's, from where a common vacuum level puts them."}, "search": ["the learned potential PET-MAD, with D3's dispersion, relaxed 32 placings of 2 pairs of endings, and has a work of separation of 0.43 J/m² for this one", "GeS ends, before relaxing and in one cell of its face, in GeS, GeS at 2.5 Å", "PbTiO₃ ends, before relaxing and in one cell of its face, in TiO₂, PbO at 1.9 Å"], "other_endings": ["in the same DFT with PbTiO₃ ending in PbO, TiO₂ at 1.9 Å, which ranks 0.10 J/m² behind: valence offset −0.11 eV, conduction offset +1.06 eV, dipole −0.18 eV and work of separation 0.37 J/m², with a bare ionisation energy of 5.09 eV for PbTiO₃ and O–Ge nearest across (its joined cell's furthest atom, of Pb, moved 0.25 Å)"], "bonding": "shortest distance across 2.83 Å (O–Ge, the film's atom first); contacts within 1.17 times their covalent radii and 0.7 Å of both atoms' shortest: Ti–Ge 3.1 per nm² at 2.94–3.18 Å, Ti–S 1.6 per nm² at 2.98 Å", "structure": {"cell_A": [[7.204, 4.409, 0.0], [-7.204, 4.409, 0.0], [0.0, 0.0, 57.6]], "symbols": "Ge S S Ge Ge S S Ge Ge S S Ge Ge S S Ge Ge S S Ge Ge S S Ge Ge S S Ge Ge S S Ge Ge S S Ge Ge S S Ge Ge S S Ge Ge S S Ge Ge S S Ge Ge S S Ge Ge S S Ge Ge S S Ge Ge S S Ge Ge S S Ge Ge S S Ge Ge S S Ge Pb O Ti O O Pb O Ti O O Pb O Ti O O Pb O Ti O O Pb O Ti O O Pb O Ti O O Pb O Ti O O Pb O Ti O O Pb O Ti O O Pb O Ti O O Pb O Ti O O Pb O Ti O O Pb O Ti O O Pb O Ti O O Pb O Ti O O Pb O Ti O O Pb O Ti O O Pb O Ti O O Pb O Ti O O Pb O Ti O O", "substrate_atoms": 80, "positions_from_the_learned_potential_A": [[-0.9, 7.06, 6.63], [4.5, 4.25, 6.94], [-0.9, 6.47, 8.97], [-2.7, 4.87, 9.28], [-0.9, 8.24, 12.0], [-2.7, 6.64, 12.29], [-0.9, 4.44, 14.36], [-2.7, 6.03, 14.66], [-0.9, 7.19, 17.26], [4.5, 4.38, 17.55], [-0.9, 6.58, 19.62], [-2.7, 4.99, 19.92], [-0.9, 8.24, 22.52], [-2.7, 6.64, 22.81], [-0.9, 4.44, 24.88], [-2.7, 6.03, 25.18], [-0.88, 7.04, 27.92], [4.53, 4.28, 28.08], [-0.91, 6.44, 30.27], [-2.75, 4.88, 30.6], [2.7, 2.65, 6.63], [0.9, 4.25, 6.94], [2.7, 2.06, 8.97], [-6.3, 4.87, 9.28], [2.7, 3.83, 12.0], [0.9, 2.24, 12.29], [-4.5, 4.44, 14.36], [0.9, 1.63, 14.66], [2.7, 2.78, 17.26], [0.9, 4.38, 17.55], [2.7, 2.17, 19.62], [0.9, 0.58, 19.92], [2.7, 3.83, 22.52], [0.9, 2.24, 22.81], [-4.5, 4.44, 24.88], [0.9, 1.63, 25.18], [2.7, 2.69, 27.82], [0.9, 4.3, 28.17], [2.72, 2.19, 30.18], [0.92, 0.65, 30.55], [2.7, 7.06, 6.63], [-6.3, 4.25, 6.94], [2.7, 6.47, 8.97], [0.9, 4.87, 9.28], [-4.5, 3.83, 12.0], [0.9, 6.64, 12.29], [2.7, 4.44, 14.36], [0.9, 6.03, 14.66], [-4.5, 2.78, 17.26], [-6.3, 4.38, 17.55], [2.7, 6.58, 19.62], [0.9, 4.99, 19.92], [-4.5, 3.83, 22.52], [0.9, 6.64, 22.81], [2.7, 4.44, 24.88], [0.9, 6.03, 25.18], [2.73, 7.02, 28.05], [-6.26, 4.23, 28.32], [2.74, 6.24, 30.49], [0.85, 4.75, 30.53], [-0.9, 2.65, 6.63], [-2.7, 4.25, 6.94], [-0.9, 2.06, 8.97], [4.51, 4.87, 9.28], [-0.9, 3.83, 12.0], [-2.7, 2.24, 12.29], [6.3, 4.44, 14.36], [4.5, 6.03, 14.66], [-0.9, 2.78, 17.26], [-2.7, 4.38, 17.55], [-0.9, 2.17, 19.62], [4.5, 4.99, 19.92], [-0.9, 3.83, 22.52], [-2.7, 2.24, 22.81], [6.3, 4.44, 24.88], [4.5, 6.03, 25.18], [-0.9, 2.68, 27.86], [-2.73, 4.24, 28.21], [-0.91, 2.07, 30.2], [4.6, 4.67, 30.46], [0.84, 7.09, 50.97], [-2.38, 7.16, 50.95], [-2.07, 7.37, 49.09], [-0.54, 8.26, 49.11], [-1.54, 5.48, 49.05], [0.74, 6.95, 47.06], [-2.36, 7.15, 47.07], [-2.07, 7.35, 45.12], [-0.58, 8.3, 45.12], [-1.52, 5.49, 45.12], [0.74, 6.9, 43.15], [-2.35, 7.17, 43.15], [-2.07, 7.35, 41.18], [-0.58, 8.3, 41.18], [-1.52, 5.49, 41.18], [0.74, 6.9, 39.21], [-2.35, 7.17, 39.21], [-2.07, 7.35, 37.28], [-0.57, 8.26, 37.26], [-1.51, 5.49, 37.25], [0.68, 6.92, 35.18], [-2.33, 7.15, 35.27], [-2.09, 7.36, 33.44], [-0.59, 8.28, 33.44], [-1.47, 5.49, 33.17], [-2.77, 4.89, 50.97], [-5.98, 4.95, 50.95], [-5.67, 5.16, 49.09], [-4.14, 6.06, 49.11], [-5.14, 3.27, 49.05], [-2.86, 4.75, 47.06], [-5.96, 4.95, 47.07], [-5.67, 5.14, 45.12], [-4.18, 6.1, 45.12], [-5.12, 3.29, 45.12], [-2.86, 4.7, 43.15], [-5.96, 4.96, 43.15], [-5.67, 5.14, 41.18], [-4.18, 6.1, 41.18], [-5.12, 3.29, 41.18], [-2.86, 4.7, 39.21], [-5.96, 4.96, 39.21], [-5.68, 5.17, 37.26], [-4.17, 6.06, 37.26], [-5.11, 3.29, 37.24], [-2.93, 4.67, 35.14], [-5.94, 5.01, 35.28], [-5.68, 5.17, 33.43], [-4.15, 6.02, 33.39], [-5.09, 3.33, 33.32], [-0.96, 1.58, 50.97], [3.03, 6.05, 50.95], [3.34, 6.27, 49.09], [-2.34, 2.75, 49.11], [3.86, 4.38, 49.05], [-1.06, 1.44, 47.06], [3.05, 6.05, 47.07], [3.34, 6.24, 45.12], [-2.38, 2.79, 45.12], [3.89, 4.39, 45.12], [-1.06, 1.39, 43.15], [3.05, 6.07, 43.15], [3.34, 6.24, 41.18], [-2.38, 2.79, 41.18], [3.89, 4.39, 41.18], [-1.06, 1.39, 39.21], [3.05, 6.07, 39.21], [3.33, 6.26, 37.26], [-2.36, 2.75, 37.26], [3.89, 4.38, 37.24], [-1.14, 1.39, 35.13], [3.09, 6.04, 35.28], [3.27, 6.26, 33.41], [-2.4, 2.71, 33.39], [3.9, 4.39, 33.22], [2.64, 3.79, 50.97], [-0.58, 3.85, 50.95], [-0.27, 4.06, 49.09], [1.26, 4.95, 49.11], [0.26, 2.17, 49.05], [2.54, 3.65, 47.06], [-0.56, 3.85, 47.07], [-0.27, 4.04, 45.12], [1.22, 5.0, 45.12], [0.28, 2.19, 45.12], [2.54, 3.6, 43.15], [-0.55, 3.86, 43.15], [-0.27, 4.04, 41.18], [1.22, 5.0, 41.18], [0.28, 2.19, 41.18], [2.54, 3.6, 39.21], [-0.55, 3.86, 39.21], [-0.28, 4.05, 37.27], [1.23, 4.95, 37.25], [0.29, 2.19, 37.26], [2.5, 3.61, 35.22], [-0.53, 3.86, 35.27], [-0.24, 4.07, 33.44], [1.26, 5.01, 33.48], [0.34, 2.24, 33.2]], "relaxed_positions_A": [[-0.9, 7.06, 6.63], [4.5, 4.25, 6.94], [-0.9, 6.47, 8.97], [-2.7, 4.87, 9.28], [-0.9, 8.24, 12.0], [-2.7, 6.64, 12.29], [-0.9, 4.44, 14.36], [-2.7, 6.03, 14.66], [-0.9, 7.19, 17.26], [4.5, 4.38, 17.55], [-0.9, 6.58, 19.62], [-2.7, 4.99, 19.92], [-0.9, 8.24, 22.52], [-2.7, 6.64, 22.81], [-0.9, 4.44, 24.88], [-2.7, 6.03, 25.18], [-0.88, 7.09, 27.87], [4.53, 4.32, 28.02], [-0.92, 6.49, 30.21], [-2.74, 4.93, 30.57], [2.7, 2.65, 6.63], [0.9, 4.25, 6.94], [2.7, 2.06, 8.97], [-6.3, 4.87, 9.28], [2.7, 3.83, 12.0], [0.9, 2.24, 12.29], [-4.5, 4.44, 14.36], [0.9, 1.63, 14.66], [2.7, 2.78, 17.26], [0.9, 4.38, 17.55], [2.7, 2.17, 19.62], [0.9, 0.58, 19.92], [2.7, 3.83, 22.52], [0.9, 2.24, 22.81], [-4.5, 4.44, 24.88], [0.9, 1.63, 25.18], [2.7, 2.75, 27.78], [0.89, 4.34, 28.12], [2.72, 2.24, 30.15], [0.92, 0.7, 30.52], [2.7, 7.06, 6.63], [-6.3, 4.25, 6.94], [2.7, 6.47, 8.97], [0.9, 4.87, 9.28], [-4.5, 3.83, 12.0], [0.9, 6.64, 12.29], [2.7, 4.44, 14.36], [0.9, 6.03, 14.66], [-4.5, 2.78, 17.26], [-6.3, 4.38, 17.55], [2.7, 6.58, 19.62], [0.9, 4.99, 19.92], [-4.5, 3.83, 22.52], [0.9, 6.64, 22.81], [2.7, 4.44, 24.88], [0.9, 6.03, 25.18], [2.72, 7.04, 28.02], [-6.26, 4.25, 28.27], [2.74, 6.28, 30.44], [0.83, 4.79, 30.5], [-0.9, 2.65, 6.63], [-2.7, 4.25, 6.94], [-0.9, 2.06, 8.97], [4.51, 4.87, 9.28], [-0.9, 3.83, 12.0], [-2.7, 2.24, 12.29], [6.3, 4.44, 14.36], [4.5, 6.03, 14.66], [-0.9, 2.78, 17.26], [-2.7, 4.38, 17.55], [-0.9, 2.17, 19.62], [4.5, 4.99, 19.92], [-0.9, 3.83, 22.52], [-2.7, 2.24, 22.81], [6.3, 4.44, 24.88], [4.5, 6.03, 25.18], [-0.91, 2.72, 27.82], [-2.74, 4.26, 28.17], [-0.93, 2.11, 30.16], [4.6, 4.71, 30.42], [0.83, 7.1, 50.93], [-2.38, 7.16, 50.91], [-2.07, 7.38, 49.05], [-0.54, 8.27, 49.07], [-1.54, 5.49, 49.01], [0.74, 6.96, 47.02], [-2.36, 7.16, 47.03], [-2.07, 7.35, 45.08], [-0.58, 8.31, 45.08], [-1.52, 5.5, 45.08], [0.74, 6.91, 43.11], [-2.36, 7.18, 43.11], [-2.07, 7.35, 41.14], [-0.58, 8.31, 41.14], [-1.52, 5.5, 41.14], [0.74, 6.91, 39.17], [-2.36, 7.18, 39.17], [-2.08, 7.37, 37.24], [-0.57, 8.27, 37.22], [-1.51, 5.5, 37.21], [0.68, 6.92, 35.17], [-2.31, 7.17, 35.22], [-2.07, 7.38, 33.4], [-0.58, 8.29, 33.39], [-1.48, 5.51, 33.11], [-2.77, 4.9, 50.93], [-5.98, 4.96, 50.91], [-5.67, 5.17, 49.05], [-4.14, 6.06, 49.07], [-5.14, 3.28, 49.01], [-2.87, 4.76, 47.02], [-5.96, 4.96, 47.03], [-5.67, 5.15, 45.08], [-4.18, 6.11, 45.08], [-5.12, 3.3, 45.08], [-2.87, 4.71, 43.11], [-5.96, 4.97, 43.11], [-5.67, 5.15, 41.14], [-4.18, 6.11, 41.14], [-5.12, 3.3, 41.14], [-2.87, 4.71, 39.17], [-5.96, 4.97, 39.17], [-5.68, 5.18, 37.23], [-4.17, 6.08, 37.21], [-5.11, 3.3, 37.19], [-2.95, 4.68, 35.08], [-5.96, 5.0, 35.25], [-5.71, 5.16, 33.4], [-4.18, 6.02, 33.36], [-5.09, 3.33, 33.27], [-0.97, 1.59, 50.93], [3.03, 6.06, 50.91], [3.33, 6.27, 49.05], [-2.34, 2.76, 49.07], [3.86, 4.38, 49.01], [-1.07, 1.45, 47.02], [3.05, 6.06, 47.03], [3.33, 6.25, 45.08], [-2.38, 2.8, 45.08], [3.89, 4.4, 45.08], [-1.06, 1.4, 43.11], [3.05, 6.07, 43.11], [3.33, 6.25, 41.14], [-2.38, 2.8, 41.14], [3.89, 4.4, 41.14], [-1.06, 1.4, 39.17], [3.05, 6.07, 39.17], [3.33, 6.27, 37.23], [-2.36, 2.76, 37.21], [3.89, 4.39, 37.2], [-1.15, 1.41, 35.13], [3.09, 6.05, 35.24], [3.28, 6.27, 33.37], [-2.4, 2.73, 33.35], [3.91, 4.4, 33.15], [2.64, 3.79, 50.93], [-0.58, 3.86, 50.91], [-0.27, 4.07, 49.05], [1.26, 4.96, 49.07], [0.26, 2.18, 49.01], [2.54, 3.66, 47.02], [-0.56, 3.85, 47.03], [-0.27, 4.05, 45.08], [1.22, 5.0, 45.08], [0.28, 2.2, 45.08], [2.54, 3.61, 43.11], [-0.56, 3.87, 43.11], [-0.27, 4.05, 41.14], [1.22, 5.0, 41.14], [0.28, 2.2, 41.14], [2.54, 3.61, 39.17], [-0.56, 3.87, 39.17], [-0.28, 4.07, 37.23], [1.23, 4.96, 37.2], [0.29, 2.2, 37.21], [2.48, 3.6, 35.14], [-0.53, 3.87, 35.22], [-0.25, 4.07, 33.4], [1.24, 5.0, 33.42], [0.34, 2.25, 33.15]], "largest_force_eV_per_A": 0.071}, "run_times": ["structure search with the learned potential PET-MAD and D3 (180 atoms): 511 s on 16 vCPUs (AMD EPYC).", "r²SCAN+rVV10 potentials and edges of a bulk crystal in our DFT code, 2 runs (5 to 8 atoms): 4 to 6 s each on 16 vCPUs (AMD EPYC, Intel Xeon).", "HSE06 band edges of a bulk crystal in our DFT code, 2 runs (5 to 8 atoms): 6 to 10 s each on 16 vCPUs (AMD EPYC).", "r²SCAN+rVV10 relaxation of a slab in our DFT code, 5 runs (80 to 180 atoms): 67 to 810 s each on 16 vCPUs (Intel Xeon).", "r²SCAN+rVV10 single point of a slab in our DFT code, 2 runs (180 atoms): 265 to 271 s each on 60 vCPUs (Intel Xeon).", "r²SCAN+rVV10 single point of a slab in our DFT code, 3 runs (80 to 100 atoms): 96 to 128 s each on 16 vCPUs (Intel Xeon)."]}